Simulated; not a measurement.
{"title": "Ordered monolayers of R–PO(OH)₂ (R = octadecyl) on bare Ag(111)", "method": "Plane-wave PAW DFT in VASP 6.6.1, at 0 K with no vibrations. rev-vdW-DF2 relaxed the structures, and r²SCAN+rVV10, optB88-vdW and BEEF-vdW are single points on those. The three vdW-DFs use VASP's recommended PAW datasets at 500 eV, and r²SCAN+rVV10 harder ones at 600 eV. The single points have real-space projectors, a dipole correction and on a metal a finer mesh of k-points than the relaxations. Smearing is Gaussian, of 0.15 eV on a metal and otherwise 0.03, and energies are extrapolated to none. At each density, rigid molecules with extended chains were packed from random starts, the learned potential PET-MAD-S with D3 relaxed and varied the best of those, and DFT relaxed the lowest few. The free molecule is the lowest of up to four conformers, with its chain extended. A second search on the potential began from the lowest arrangements of the heads and their protons that it had found with ethyl tails.", "known_errors": "This kind of calculation missed our marks against measured monolayers, each of which was compared at its measured density, or else at the one with the lowest energy per molecule. For 33 layers the change of work function was off by 0.5 to 0.6 eV (69 to 87%, by the functional), mostly too negative, which is about as poor as guessing one value. Only 8 of those were measured from a clean face, and there rev-vdW-DF2 was off by 0.4 eV (56%). The tilts of 22 were off by 23° (109%), mostly too large. The thicknesses of 13 were off by 18%, and the densities of 18 by 19%, both mostly too small. The energies are unchecked. A second, harder search of 55 random layers found a packing over 0.1 eV lower for 3 of them, by up to 0.3 eV (16%). It moved their changes of work function, which depend strongly on the packing, by about 0.14 eV (12%) on average, and by up to 1.6 eV. Finer k-points moved 16 layers' energies by at most 0.02 eV (0.3% on average). The layer is a perfect crystal with at most three molecules in its cell, on a flat face. So small a cell can space the heads unevenly, which overstates a layer's crowding. A real layer has disordered chains, domains and pinholes, and may rebuild the face, as thiolates do on Cu, Ag and Au by binding adatoms. The search started from the stated form of the head, with acidic protons free to move, so another form may be lower. No barrier to forming the layer, or to its falling apart, was calculated. The energies leave out the entropy that a gas loses on binding, and any solvent, so they don't by themselves say which density forms. ", "face": {"name": "bare Ag(111)", "made": "The slab was cut from the bulk crystal, with 4 atomic layers. The lowest 2 are held at the bulk's places. It keeps the lattice constants of r²SCAN+rVV10, and was relaxed again in each layer's own cell."}, "molecule": {"formula": "C₁₈H₃₉O₃P", "smiles": "OP(=O)(O)CCCCCCCCCCCCCCCCCC", "R": "octadecyl"}, "equation": "R–PO(OH)₂ → RPO₃H* + ½ H₂", "notation": "* marks what is on the face, and a negative energy is downhill from the clean face and the gas. A tilt is from the face's normal, and the thickness runs from the clean face's highest atom to each molecule's highest, both other than H, and is averaged over the cell's molecules. The change of work function is that of the vacuum level over the face, against that under the slab.", "layers": [{"molecules_per_nm²": 4.63, "area_per_molecule_Å²": 21.6, "molecules_in_the_cell": 1, "k_points": "10×10", "energy_of_the_equation_per_molecule_eV": {"rev-vdW-DF2": -2.48, "r²SCAN+rVV10": -2.81, "optB88-vdW": -3.28, "BEEF-vdW": -1.66}, "energy_per_area_in_rev-vdW-DF2_eV_per_nm²": -11.5, "change_of_work_function_eV": {"rev-vdW-DF2": -0.81, "r²SCAN+rVV10": -0.71, "optB88-vdW": -0.76, "BEEF-vdW": -0.56}, "work_function_of_the_clean_slab_eV": {"rev-vdW-DF2": 4.77, "r²SCAN+rVV10": 4.53, "optB88-vdW": 4.78, "BEEF-vdW": 4.64}, "tilt_of_each_tail_degrees": [38], "thickness_Å": 21.3, "gauche_bonds_within_the_cell's_tails": 0, "each_molecule's_bonds_to_the_face_Å": ["O–Ag 2.20, O–Ag 2.30"], "packings_relaxed_with_the_potential": 232, "DFT's_other_packings_above_it_eV_per_molecule": [0.03, 0.04, 0.16]}, {"molecules_per_nm²": 3.97, "area_per_molecule_Å²": 25.2, "molecules_in_the_cell": 2, "k_points": "4×9", "energy_of_the_equation_per_molecule_eV": {"rev-vdW-DF2": -2.52, "r²SCAN+rVV10": -2.85, "optB88-vdW": -3.31, "BEEF-vdW": -1.76}, "energy_per_area_in_rev-vdW-DF2_eV_per_nm²": -10.0, "change_of_work_function_eV": {"rev-vdW-DF2": -0.61, "r²SCAN+rVV10": -0.56, "optB88-vdW": -0.57, "BEEF-vdW": -0.41}, "work_function_of_the_clean_slab_eV": {"rev-vdW-DF2": 4.8, "r²SCAN+rVV10": 4.55, "optB88-vdW": 4.8, "BEEF-vdW": 4.67}, "tilt_of_each_tail_degrees": [48, 47], "thickness_Å": 18.7, "gauche_bonds_within_the_cell's_tails": 0, "each_molecule's_bonds_to_the_face_Å": ["O–Ag 2.25, O–Ag 2.42, O–Ag 2.48", "O–Ag 2.35, O–Ag 2.44, O–Ag 2.51"], "packings_relaxed_with_the_potential": 240, "DFT's_other_packings_above_it_eV_per_molecule": [0.05, 0.05, 0.1]}, {"molecules_per_nm²": 3.47, "area_per_molecule_Å²": 28.8, "molecules_in_the_cell": 1, "k_points": "7×8", "energy_of_the_equation_per_molecule_eV": {"rev-vdW-DF2": -2.51, "r²SCAN+rVV10": -2.78, "optB88-vdW": -3.26, "BEEF-vdW": -1.92}, "energy_per_area_in_rev-vdW-DF2_eV_per_nm²": -8.7, "change_of_work_function_eV": {"rev-vdW-DF2": -0.6, "r²SCAN+rVV10": -0.56, "optB88-vdW": -0.56, "BEEF-vdW": -0.41}, "work_function_of_the_clean_slab_eV": {"rev-vdW-DF2": 4.81, "r²SCAN+rVV10": 4.57, "optB88-vdW": 4.81, "BEEF-vdW": 4.68}, "tilt_of_each_tail_degrees": [52], "thickness_Å": 17.2, "gauche_bonds_within_the_cell's_tails": 0, "each_molecule's_bonds_to_the_face_Å": ["O–Ag 2.34, O–Ag 2.35, O–Ag 2.52"], "packings_relaxed_with_the_potential": 236, "DFT's_other_packings_above_it_eV_per_molecule": [0.0, 0.01, 0.03, 0.16]}], "between_the_densities": {"molecules_per_nm²_with_the_lowest_energy_per_molecule": {"rev-vdW-DF2": 3.97, "r²SCAN+rVV10": 3.97, "optB88-vdW": 3.97, "BEEF-vdW": 3.47}, "one_density_is_within_0.05_eV_of_the_lowest_in_every_method": false, "energy_of_each_added_molecule_eV": {"from 3.47 to 3.97 per nm²": {"rev-vdW-DF2": -2.6, "r²SCAN+rVV10": -3.4, "optB88-vdW": -3.7, "BEEF-vdW": -0.6}, "from 3.97 to 4.63 per nm²": {"rev-vdW-DF2": -2.3, "r²SCAN+rVV10": -2.6, "optB88-vdW": -3.1, "BEEF-vdW": -1.1}}, "note": "An added molecule's energy is a small difference between two layers, which magnifies their errors several times."}, "structure_of_one_layer": {"molecules_per_nm²": 4.63, "cell_Å": [[-4.324, 2.496, 0.0], [0.0, -4.993, 0.0], [0.0, 0.0, 54.0]], "atoms_Å": ["Ag -1.44 -0.83 1.00 held", "Ag 0.00 -1.66 3.35 held", "Ag -2.88 0.01 5.74", "Ag -1.45 -0.84 8.09", "Ag -2.88 1.66 1.00 held", "Ag -1.44 0.83 3.35 held", "Ag -0.00 -0.01 5.73", "Ag -2.90 1.67 8.11", "Ag 0.00 -3.33 1.00 held", "Ag -2.88 -1.66 3.35 held", "Ag -1.45 -2.49 5.74", "Ag 0.01 -3.31 8.02", "O -4.28 -1.10 10.20", "P -5.47 -1.77 10.87", "O -5.85 -3.16 10.37", "O -6.76 -0.79 10.68", "C -5.12 -1.84 12.64", "C -4.79 -0.47 13.25", "C -4.18 -0.60 14.65", "C -3.84 0.74 15.30", "C -3.17 0.60 16.66", "C -2.82 1.94 17.31", "C -2.12 1.80 18.66", "C -1.77 3.14 19.31", "C -1.06 2.99 20.65", "C -0.71 4.32 21.31", "C 0.01 4.17 22.65", "C 0.36 5.51 23.31", "C 1.07 5.35 24.65", "C 1.42 6.68 25.32", "C 2.12 6.52 26.66", "C 2.45 7.84 27.35", "C 3.14 7.67 28.70", "C 3.46 9.00 29.39", "H -6.52 0.18 10.69", "H -5.97 -2.33 13.16", "H -4.25 -2.52 12.72", "H -4.09 0.06 12.58", "H -5.71 0.15 13.30", "H -4.86 -1.17 15.31", "H -3.25 -1.21 14.58", "H -3.19 1.32 14.62", "H -4.77 1.34 15.40", "H -3.82 0.02 17.34", "H -2.24 0.01 16.55", "H -2.19 2.53 16.62", "H -3.75 2.54 17.44", "H -1.19 1.21 18.52", "H -2.75 1.21 19.34", "H -2.70 3.72 19.45", "H -1.14 3.73 18.62", "H -0.13 2.40 20.51", "H -1.68 2.39 21.34", "H -0.09 4.92 20.62", "H -1.64 4.91 21.46", "H -0.61 3.57 23.34", "H 0.94 3.59 22.50", "H -0.57 6.10 23.45", "H 0.98 6.11 22.62", "H 2.00 4.77 24.50", "H 0.44 4.75 25.33", "H 2.05 7.28 24.64", "H 0.49 7.27 25.46", "H 1.48 5.91 27.33", "H 3.05 5.93 26.52", "H 1.53 8.43 27.48", "H 3.10 8.45 26.68", "H 2.49 7.06 29.36", "H 4.07 7.08 28.57", "H 4.11 9.62 28.75", "H 2.54 9.57 29.58", "H 3.97 8.85 30.35"]}, "run_times": ["rev-vdW-DF2 relaxation of a molecule in VASP, with the learned potential PET-MAD-S choosing the steps, 3 runs (61 atoms): 573 to 789 s each on 32 vCPUs (AMD EPYC).", "single points of a molecule in VASP, in rev-vdW-DF2, optB88-vdW, BEEF-vdW (61 atoms): 480 s on 32 vCPUs (AMD EPYC).", "single points of a molecule in VASP, in r²SCAN+rVV10 (61 atoms): 666 s on 32 vCPUs (Intel Xeon).", "rev-vdW-DF2 relaxation of a molecule in VASP, with the learned potential PET-MAD-S choosing the steps (2 atoms): 160 s on 8 vCPUs (AMD EPYC).", "single points of a molecule in VASP, in rev-vdW-DF2, optB88-vdW, BEEF-vdW (2 atoms): 206 s on 8 vCPUs (AMD EPYC).", "single points of a molecule in VASP, in r²SCAN+rVV10 (2 atoms): 183 s on 8 vCPUs (AMD EPYC).", "search over packings with the learned potential PET-MAD-S and D3, 12 runs (24 to 76 atoms): 135 to 664 s each on 16 vCPUs (AMD EPYC, Intel Xeon).", "rev-vdW-DF2 relaxation in VASP, with the learned potential PET-MAD-S choosing the steps, 15 runs (72 to 148 atoms): 1,167 to 23,616 s each on 32 vCPUs (AMD EPYC, Intel Xeon).", "rev-vdW-DF2 relaxation in VASP, with the learned potential PET-MAD-S choosing the steps, 6 runs (12 to 28 atoms): 414 to 1,442 s each on 16 vCPUs (AMD EPYC).", "single points in VASP, in rev-vdW-DF2, optB88-vdW, BEEF-vdW, 3 runs (72 to 148 atoms): 1,533 to 2,812 s each on 32 vCPUs (AMD EPYC).", "single points in VASP, in r²SCAN+rVV10, 6 runs (12 to 148 atoms): 1,249 to 8,459 s each on 32 vCPUs (AMD EPYC, Intel Xeon).", "single points in VASP, in rev-vdW-DF2, with spin, 3 runs (72 to 148 atoms): 755 to 1,087 s each on 32 vCPUs (AMD EPYC).", "single points in VASP, in rev-vdW-DF2, optB88-vdW, BEEF-vdW, 3 runs (12 to 28 atoms): 1,046 to 2,653 s each on 16 vCPUs (AMD EPYC).", "search over packings with the learned potential PET-MAD-S and D3, 6 runs (52 to 148 atoms): 248 to 1,116 s each on 32 vCPUs (AMD EPYC, Intel Xeon)."]}